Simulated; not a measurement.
{"material": "Fm-3m Co₂MnSi(111) on P6₃/mmc MoTe₂(0001)", "family": "metals on semiconductors and insulators", "design": {"substrate": "MoTe2", "film": "Co2MnSi", "fit": 1}, "method": "One abrupt interface between two stoichiometric slabs in vacuum, at 0 K, with the film strained to the substrate. Indices are on the axes of each space group's standard setting. Each crystal was relaxed beforehand in r²SCAN+rVV10 in VASP. The learned potential PET-MAD ranked its faces and endings, and with D3 chose the arrangement, and but for magnetic metals and some other magnets set the film's thinning and inner displacements and each slab's far face, which DFT holds as they are. r²SCAN+rVV10 in our DFT code (PAW, 480 eV, dipole correction) relaxed up to 6 Å on each side of the interface, and the same atoms of each slab alone, for up to three pairs of endings. The values are those of the pair with the highest work of separation less the cost of its two cuts, which is the potential's less what the bare slabs gain in DFT. Band edges are those of the unstrained bulk crystals in HSE06, plus any spin–orbit shift from r²SCAN in VASP, lined up by the atoms' potentials in each slab's middle, and followed to the interface along any field there.", "check_against_measurements": {"summary": "The barriers were compared with published measurements on 249 pairs, whatever face was measured and with a pair's two barriers related by its measured gap, and were 0.45 eV off for electrons and 0.53 for holes (root mean square), with the largest misses on wide gaps. Their differences between two substrates under one metal beat predicting none, though for electrons only narrowly without the gaps of over 5 eV, but those between two metals on one substrate didn't: they were 0.44 eV off against 0.38, though 70% of those measured at 0.2 eV or more had the right sign. The works were compared with those of 62 pairs, mostly from liquid drops on ceramics or glass and then raised by 28% (the median by which the solid metals' calculated surface energies exceed their liquids' measured surface tensions), and were 0.76 J/m² too high on average, most of all on nitrides, SiC and diamond, and their differences were worse than predicting none (1.04 against 0.54 J/m²). The dipole is unchecked. Where two metals' barriers were calculated to differ by 0.65 eV or more, the measured difference was typically a third of that, so a ranking of metals is the calculation's, and may not hold in real contacts. The 25 electron barriers that were calculated at 0.6 eV or less, with 1.5 eV or more for holes, were 0.5 eV too low on average. About a fifth of the library was added after this comparison: most of its magnets, ordered alloys and semimetals, every crystal of over 24 atoms, and those with Pr, Nd or a noble gas. Eleven electron barriers with those metals, seven of them Cr's, were then 0.77 eV off, or 0.43 without Cr on BN, which was 2.2 eV too low. Three more were stopped unfinished.", "properties": {"electron barrier": {"bar": "missed, with an error in a change of substrate of 0.63 eV, against a bar of 0.40 and 1.31 for predicting no change", "least_change_taken_as_resolved": "0.65 eV"}, "hole barrier": {"bar": "missed, with an error in a change of substrate of 0.80 eV, against a bar of 0.40 and 1.71 for predicting no change", "least_change_taken_as_resolved": "0.8 eV"}}, "failed": {"a barrier's change between two metals on one substrate": "an error of 0.44 eV, against a bar of 0.40 and 0.38 for predicting no change", "work of separation": "an error in a change of 1.04 J/m², against a bar of 0.45 and 0.54 for predicting no change"}}, "known_limit": "Against measurements of liquid metals on crystals with a gap, this method's works of separation did worse than predicting no change. They are those of ideal, clean faces, and can be many times the measured ones, above all on diamond, SiC and nitrides.", "warnings": ["Nothing tests how far the two crystals would react in time, or whether this interface could be grown. Other faces, endings or oxygen contents can give very different values."], "substrate": {"formula": "MoTe2", "space_group": "P6_3/mmc", "lattice_lengths_A": [3.546, 3.546, 14.239], "face": "(0001)", "cells_in_the_ending": 1, "outer_planes_before_relaxing": "Te, Mo at 1.8 Å", "on_the_relaxed_bare_face": "each element's outermost atom lies at a depth of 0.0 Å for Te and 1.8 Å for Mo", "hse06_gap_eV": 1.21, "r2scan_rvv10_gap_without_spin_orbit_coupling_eV": 0.9, "spin_orbit_coupling_included": true, "bare_ionisation_energy_eV": 5.14, "bare_electron_affinity_eV": 3.93}, "film": {"formula": "Co2MnSi", "space_group": "Fm-3m", "lattice_lengths_A": [5.573, 5.573, 5.573], "face": "(111)", "cells_in_the_ending": 1, "outer_planes_before_relaxing": "Co, Mn at 0.8 Å, Co at 1.6 Å, Si at 2.4 Å", "on_the_relaxed_bare_face": "each element's outermost atom lies at a depth of 0.0 Å for Co, 0.7 Å for Mn and 2.3 Å for Si", "note": "The lattice lengths are the unstrained crystal's, and the bare levels the strained film's.", "bare_work_function_eV": 4.18}, "fit": "3 cells of Co₂MnSi(111) on 4 of MoTe₂(0001), with [11-2] along [11-20], in 43.6 Å² and 96 atoms; the film is strained by +3.9% and +3.9% in the plane and −4.3% along its normal", "values": {"electron_barrier_eV": 0.37, "hole_barrier_eV": 0.83, "work_of_separation_J_per_m2": 1.38, "shortest_distance_across_A": 2.38, "interface_dipole_eV": -0.12}, "standard_errors": {}, "definitions": {"electron_barrier_eV": "The substrate's conduction edge less the Fermi level.", "hole_barrier_eV": "The Fermi level less the substrate's valence edge.", "work_of_separation_J_per_m2": "The energy to part the interface into two relaxed slabs, with the film still strained.", "shortest_distance_across_A": "The shortest distance between an atom of the substrate and one of the film.", "interface_dipole_eV": "How far joining raises the film's levels against the substrate's, from where a common vacuum level puts them."}, "search": ["the learned potential PET-MAD, with D3's dispersion, relaxed 30 placings of 3 pairs of endings, and has a work of separation of 1.66 J/m² for this one", "MoTe₂ ends, before relaxing and in one cell of its face, in Te, Mo at 1.8 Å", "Co₂MnSi ends, before relaxing and in one cell of its face, in Co, Mn at 0.8 Å, Co at 1.6 Å, Si at 2.4 Å", "the potential has no spin, and was given Ni in place of Co", "in the search, ferromagnetic Co₂MnSi kept its bulk's structure throughout"], "other_endings": ["in the same DFT with Co₂MnSi ending in Mn, Co at 0.8 Å, Si at 1.6 Å, Co at 2.4 Å, which ranks 0.33 J/m² behind: electron barrier 0.42 eV, hole barrier 0.79 eV, dipole −0.19 eV and work of separation 1.04 J/m², with a bare work function of 4.16 eV for Co₂MnSi and Mn–Te nearest across (its joined cell's furthest atom, of Te, moved 0.29 Å)", "in the same DFT with Co₂MnSi ending in Si, Co at 0.8 Å, Mn at 1.6 Å, Co at 2.4 Å, which ranks 0.75 J/m² behind: electron barrier 0.48 eV, hole barrier 0.73 eV, dipole +0.94 eV and work of separation 0.48 J/m², with a bare work function of 5.35 eV for Co₂MnSi and Co–Te nearest across (its joined cell's furthest atom, of Co, moved 0.48 Å)"], "bonding": "shortest distance across 2.38 Å (Co–Te, the film's atom first); contacts within 1.17 times their covalent radii and 0.7 Å of both atoms' shortest: Co–Te 16.1 per nm² at 2.38–2.67 Å, Mn–Te 6.9 per nm² at 2.80 Å", "structure": {"cell_A": [[7.092, 0.0, 0.0], [-3.546, 6.142, 0.0], [0.0, 0.0, 51.84]], "symbols": "Te Mo Te Te Mo Te Te Mo Te Te Mo Te Te Mo Te Te Mo Te Te Mo Te Te Mo Te Te Mo Te Te Mo Te Te Mo Te Te Mo Te Te Mo Te Te Mo Te Te Mo Te Te Mo Te Si Co Mn Co Si Co Mn Co Si Co Mn Co Si Co Mn Co Si Co Mn Co Si Co Mn Co Si Co Mn Co Si Co Mn Co Si Co Mn Co Si Co Mn Co Si Co Mn Co Si Co Mn Co", "substrate_atoms": 48, "positions_from_the_learned_potential_A": [[1.77, 1.02, 6.79], [-0.01, 2.05, 8.58], [1.77, 1.02, 10.37], [0.0, 2.05, 13.85], [1.77, 1.02, 15.65], [0.0, 2.05, 17.44], [1.77, 1.02, 20.97], [0.0, 2.05, 22.77], [1.77, 1.02, 24.56], [0.01, 2.03, 28.13], [1.96, 0.86, 29.81], [0.01, 2.03, 31.21], [-0.0, 4.09, 6.79], [-1.78, 5.12, 8.58], [-0.01, 4.09, 10.37], [-1.77, 5.12, 13.85], [0.0, 4.09, 15.65], [-1.77, 5.12, 17.44], [0.0, 4.09, 20.97], [-1.77, 5.12, 22.77], [0.0, 4.09, 24.56], [-1.78, 5.06, 27.99], [0.04, 4.31, 29.81], [-1.71, 5.05, 31.79], [5.31, 1.02, 6.79], [3.54, 2.05, 8.58], [5.31, 1.02, 10.37], [3.55, 2.05, 13.85], [5.32, 1.02, 15.65], [3.55, 2.05, 17.44], [5.32, 1.02, 20.97], [3.55, 2.05, 22.77], [5.32, 1.02, 24.56], [3.52, 2.07, 27.99], [5.11, 0.93, 29.81], [3.48, 2.02, 31.79], [3.54, 4.09, 6.79], [1.77, 5.12, 8.58], [3.54, 4.09, 10.37], [1.77, 5.12, 13.85], [3.55, 4.09, 15.65], [1.77, 5.12, 17.44], [3.55, 4.09, 20.97], [1.77, 5.12, 22.77], [3.55, 4.09, 24.56], [1.83, 5.12, 27.99], [3.56, 4.08, 29.85], [1.8, 5.18, 31.79], [0.01, 2.04, 45.05], [-2.35, 6.14, 44.28], [2.38, 2.04, 43.51], [0.01, 2.04, 42.74], [-2.35, 6.14, 41.97], [2.38, 2.04, 41.2], [0.01, 2.04, 40.43], [-2.35, 6.14, 39.66], [2.38, 2.04, 38.89], [0.01, 2.04, 38.12], [-2.35, 6.14, 37.35], [2.38, 2.04, 36.58], [0.01, 2.04, 35.81], [-2.35, 6.14, 35.04], [2.38, 2.04, 34.27], [0.01, 2.04, 33.5], [3.56, 4.09, 45.05], [4.74, 2.04, 44.28], [-1.17, 4.09, 43.51], [3.56, 4.09, 42.74], [4.74, 2.04, 41.97], [-1.17, 4.09, 41.2], [3.56, 4.09, 40.43], [4.74, 2.04, 39.66], [-1.17, 4.09, 38.89], [3.56, 4.09, 38.12], [4.74, 2.04, 37.35], [-1.17, 4.09, 36.58], [3.56, 4.09, 35.81], [4.74, 2.04, 35.04], [-1.17, 4.09, 34.27], [3.56, 4.09, 33.5], [0.01, 6.14, 45.05], [1.19, 4.09, 44.28], [2.38, 6.14, 43.51], [0.01, 6.14, 42.74], [1.19, 4.09, 41.97], [2.38, 6.14, 41.2], [0.01, 6.14, 40.43], [1.19, 4.09, 39.66], [2.38, 6.14, 38.89], [0.01, 6.14, 38.12], [1.19, 4.09, 37.35], [2.38, 6.14, 36.58], [0.01, 6.14, 35.81], [1.19, 4.09, 35.04], [2.38, 6.14, 34.27], [0.01, 6.14, 33.5]], "relaxed_positions_A": [[1.77, 1.02, 6.79], [-0.01, 2.05, 8.58], [1.77, 1.02, 10.37], [0.0, 2.05, 13.85], [1.77, 1.02, 15.65], [0.0, 2.05, 17.44], [1.77, 1.02, 20.97], [0.0, 2.05, 22.77], [1.77, 1.02, 24.56], [0.0, 2.04, 28.09], [1.83, 0.97, 29.84], [-0.0, 2.04, 31.45], [-0.0, 4.09, 6.79], [-1.78, 5.12, 8.58], [-0.01, 4.09, 10.37], [-1.77, 5.12, 13.85], [0.0, 4.09, 15.65], [-1.77, 5.12, 17.44], [0.0, 4.09, 20.97], [-1.77, 5.12, 22.77], [0.0, 4.09, 24.56], [-1.8, 5.09, 28.06], [0.01, 4.16, 29.84], [-1.71, 5.13, 31.79], [5.31, 1.02, 6.79], [3.54, 2.05, 8.58], [5.31, 1.02, 10.37], [3.55, 2.05, 13.85], [5.32, 1.02, 15.65], [3.55, 2.05, 17.44], [5.32, 1.02, 20.97], [3.55, 2.05, 22.77], [5.32, 1.02, 24.56], [3.53, 2.08, 28.06], [5.25, 1.0, 29.84], [3.52, 1.99, 31.79], [3.54, 4.09, 6.79], [1.77, 5.12, 8.58], [3.54, 4.09, 10.37], [1.77, 5.12, 13.85], [3.55, 4.09, 15.65], [1.77, 5.12, 17.44], [3.55, 4.09, 20.97], [1.77, 5.12, 22.77], [3.55, 4.09, 24.56], [1.81, 5.11, 28.06], [3.55, 4.09, 29.9], [1.73, 5.16, 31.79], [0.0, 2.04, 45.24], [-2.36, 6.14, 44.47], [2.37, 2.04, 43.7], [0.0, 2.04, 42.93], [-2.36, 6.14, 42.16], [2.37, 2.04, 41.39], [0.0, 2.04, 40.62], [-2.36, 6.14, 39.85], [2.37, 2.04, 39.08], [0.0, 2.05, 38.27], [-2.36, 6.14, 37.45], [2.38, 2.05, 36.72], [0.0, 2.05, 36.01], [-2.36, 6.17, 35.07], [2.42, 2.07, 34.35], [0.01, 2.06, 33.83], [3.55, 4.09, 45.24], [4.73, 2.04, 44.47], [-1.18, 4.09, 43.7], [3.55, 4.09, 42.93], [4.73, 2.04, 42.16], [-1.18, 4.09, 41.39], [3.55, 4.09, 40.62], [4.73, 2.04, 39.85], [-1.18, 4.09, 39.08], [3.55, 4.09, 38.22], [4.73, 2.05, 37.45], [-1.19, 4.1, 36.72], [3.55, 4.1, 35.81], [4.76, 2.03, 35.07], [-1.22, 4.12, 34.35], [3.55, 4.09, 33.34], [0.0, 6.14, 45.24], [1.19, 4.09, 44.47], [2.37, 6.14, 43.7], [0.0, 6.14, 42.93], [1.19, 4.09, 42.16], [2.37, 6.14, 41.39], [0.0, 6.14, 40.62], [1.19, 4.09, 39.85], [2.37, 6.14, 39.08], [0.0, 6.14, 38.23], [1.19, 4.09, 37.45], [2.37, 6.12, 36.72], [0.01, 6.14, 35.89], [1.16, 4.08, 35.06], [2.37, 6.1, 34.35], [0.01, 6.14, 33.57]], "largest_force_eV_per_A": 0.077}, "run_times": ["structure search with the learned potential PET-MAD and D3 (96 atoms): 159 s on 16 vCPUs (AMD EPYC).", "r²SCAN+rVV10 potentials and edges of a bulk crystal in our DFT code (6 atoms): 4 s on 16 vCPUs (AMD EPYC).", "HSE06 band edges of a bulk crystal in our DFT code (6 atoms): 31 s on 16 vCPUs (Intel Xeon).", "r²SCAN+rVV10 relaxation of a slab in our DFT code, 11 runs (48 to 96 atoms): 56 to 4,139 s each on 16 vCPUs (Intel Xeon).", "r²SCAN+rVV10 single point of a slab in our DFT code, 3 runs (96 atoms): 519 to 753 s each on 60 vCPUs (AMD EPYC, Intel Xeon).", "r²SCAN+rVV10 single point of a slab in our DFT code, 4 runs (48 atoms): 84 to 581 s each on 16 vCPUs (Intel Xeon)."]}